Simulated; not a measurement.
{"title": "Br dissolved in Ir, between its sites and at its vacancies", "series": ["Br in elemental metals, at vacancies", "Br in elemental metals, between the sites", "Light impurities in Ir, at vacancies", "Light impurities in Ir, between the sites"], "method": "Plane-wave PAW DFT in VASP 6.6.1, in a neutral periodic cell of the ideal crystal, of fixed size, with no spin–orbit coupling. The supercells have no spin, though PBEsol tested the guest's main structures for a moment. The learned potentials PET-OMat-S 1.0 and PET-MAD-S 1.6 proposed structures and shaped the optimiser's steps, and give none of the values. r²SCAN relaxed them with quicker settings: a coarse 2×2×2 k-mesh, a smearing of 0.2 eV, a cutoff of 400 eV, and softer PAW datasets, some with fewer semicore shells. Those also gave the guest's force constants, by central differences with the host held still. Its final energies are single points at 500 eV, with the recommended or harder datasets, on a 5×5×5 mesh in the coarse mesh's density (Harris's energy), extrapolated from a smearing of 0.1 eV to none. For those each structure was given any symmetry that it had within 0.1 Å, and stretched to those datasets' lattice, which was relaxed at 800 eV. r²SCAN+rVV10, PBEsol and RPBE gave single points at those structures on the coarse mesh, stretched to each one's own lattice (for r²SCAN+rVV10 only to first order, by the pressure), and take r²SCAN's correction for the mesh and its force constants. Each relaxed its own gases and elements.", "search": "Each potential relaxed the guest from starts all over the crystal and within 2.8 Å of each vacancy, and shook the lowest forms. r²SCAN screened the unlike low ones by single points, and relaxed the likeliest. A lower form can be missed, and the guest meets no other defect or guest. Twenty random cases were searched again, harder and from another seed but with the same potentials. They gave no lower interstitial, and one trap that was 0.04 eV lower. ", "definitions": "A solution energy is that of putting one guest atom in the crystal, in the lowest form found, and is positive where that costs energy. It's static unless it has the zero-point energies, of the guest and the gas alone. At a vacancy the guest may take the empty site or lie beside it, and the removed atom joins the host. A binding energy is that gained when an interstitial guest meets a vacancy that is already there. A solubility is the guests per host atom in equilibrium with 1 bar of each named gas, for an ideal gas and guests that don't meet. Above about −2 it only says how far the guest's activity must fall for the solution to be dilute, and any compound that the guest forms with the host would cap it. Values at a temperature count the guest's own harmonic vibrations and its equivalent places, but not the host's vibrations, expansion, melting or changes of phase, which can be worth a decade or two. A relaxation volume is the defect's swelling of the crystal at a fixed shape: the rise in the cell's pressure times its volume, over the bulk modulus for an even scaling of the perfect crystal. A free crystal's can differ much where the crystal is anisotropic or its atoms shift under pressure, and a small one even in sign. The strain energy is roughly what the even swelling would release, and hasn't been taken off.", "known_errors": "We found no sound measurement for this sort of guest and host, so these values are unchecked. In tests, a still finer mesh moved solution and binding energies by up to 0.07 eV (6%) in eight cases, harder datasets at 600 eV by up to 0.04 eV (1%) in six, and a self-consistent density moved five solution energies by up to 0.03 eV (1%). Seventeen metals' vacancies were within 3% of a second program's. The fine mesh's own correction can be 0.6 eV (20 to 60%), so the other methods, which borrow it, aren't wholly independent. The cell's size wasn't tested. Relaxation volumes come from the coarse mesh, and were up to 12% off for five interstitials, and probably about 20% for copper's vacancy, though one doubtful test gave 50%.", "doubts": ["Some of these results are doubtful; see the notes after them."], "host": {"name": "Ir", "structure": "face-centred cubic", "space_group": "Fm-3m (225)", "r²SCAN lattice constants, Å": [3.853, 3.853, 3.853], "r²SCAN bulk modulus, under a uniform stretch with no relaxation, GPa": 378, "supercell": "108 sites, about 12 Å or more from their images"}, "forms": {"as an interstitial": {"solution energy, eV": {"from Br₂ gas": {"static": {"r²SCAN": 11.02, "r²SCAN+rVV10": 11.02, "PBEsol": 10.96, "RPBE": 10.74}, "with zero-point energies": {"r²SCAN": 11.08, "r²SCAN+rVV10": 11.08, "PBEsol": 11.02, "RPBE": 10.8}}, "from HBr, leaving H₂": {"static": {"r²SCAN": 11.56, "r²SCAN+rVV10": 11.55, "PBEsol": 11.49, "RPBE": 11.21}, "with zero-point energies": {"r²SCAN": 11.6, "r²SCAN+rVV10": 11.59, "PBEsol": 11.53, "RPBE": 11.26}}}, "agreement": "r²SCAN, r²SCAN+rVV10, PBEsol and RPBE put the static solution energy from Br₂ gas from 10.74 to 11.02 eV, a spread of 3% of r²SCAN's value.", "log₁₀ of the solubility in this form": {"under Br₂": {"100 °C": {"r²SCAN": -154.7, "r²SCAN+rVV10": -154.7, "PBEsol": -153.9, "RPBE": -150.9}, "400 °C": {"r²SCAN": -88.1, "r²SCAN+rVV10": -88.1, "PBEsol": -87.7, "RPBE": -86.0}, "800 °C": {"r²SCAN": -57.2, "r²SCAN+rVV10": -57.2, "PBEsol": -56.9, "RPBE": -55.9}}, "under HBr and H₂": {"100 °C": {"r²SCAN": -162.4, "r²SCAN+rVV10": -162.3, "PBEsol": -161.5, "RPBE": -157.8}, "400 °C": {"r²SCAN": -92.6, "r²SCAN+rVV10": -92.5, "PBEsol": -92.1, "RPBE": -90.0}, "800 °C": {"r²SCAN": -60.2, "r²SCAN+rVV10": -60.1, "PBEsol": -59.8, "RPBE": -58.5}}}, "r²SCAN's lowest form": {"form": "The guest lies 1.67 Å from the nearest site, which is one of Ir.", "guest's nearest atoms' distances, Å": {"Ir": [2.16, 2.16, 2.16, 2.16]}, "guest's Bader charge, e": 0.13, "guest's Bader volume, Å³": 11.8, "quanta of the guest's vibrations, meV": [46, 46, 46], "relaxation volume, Å³": 29.1, "strain energy of the fixed cell, eV": 0.65, "atoms around the guest (x y z from it, Å)": "Ir 1.25 1.25 1.25; Ir -1.25 -1.25 1.25; Ir 1.25 -1.25 -1.25; Ir -1.25 1.25 -1.25; Ir 0.96 0.96 -2.91; Ir -0.96 -0.96 -2.91; Ir 0.96 -0.96 2.91; Ir -0.96 0.96 2.91; Ir -2.91 0.96 0.96; Ir 2.91 -0.96 0.96; Ir 0.96 -2.91 0.96; Ir -0.96 2.91 0.96; Ir -2.91 -0.96 -0.96; Ir 2.91 0.96 -0.96; Ir 0.96 2.91 -0.96; Ir -0.96 -2.91 -0.96"}}, "at a vacancy": {"lone vacancy's formation energy, eV": {"r²SCAN": 1.64, "r²SCAN+rVV10": 1.8, "PBEsol": 1.82, "RPBE": 1.46}, "solution energy, with the making of the vacancy, eV": {"from Br₂ gas": {"static": {"r²SCAN": 4.85, "r²SCAN+rVV10": 4.69, "PBEsol": 4.27, "RPBE": 4.77}, "with zero-point energies": {"r²SCAN": 4.85, "r²SCAN+rVV10": 4.7, "PBEsol": 4.27, "RPBE": 4.78}}, "from HBr, leaving H₂": {"static": {"r²SCAN": 5.39, "r²SCAN+rVV10": 5.22, "PBEsol": 4.8, "RPBE": 5.25}, "with zero-point energies": {"r²SCAN": 5.37, "r²SCAN+rVV10": 5.21, "PBEsol": 4.78, "RPBE": 5.24}}}, "binding energy, eV": {"static": {"r²SCAN": 7.81, "r²SCAN+rVV10": 8.13, "PBEsol": 8.52, "RPBE": 7.43}, "with zero-point energies": {"r²SCAN": 7.86, "r²SCAN+rVV10": 8.19, "PBEsol": 8.57, "RPBE": 7.48}}, "agreement": "r²SCAN, r²SCAN+rVV10, PBEsol and RPBE put the static binding energy from 7.43 to 8.52 eV, a spread of 14% of r²SCAN's value.", "log₁₀ of the vacancies per host atom that would trap half of the guests": {"100 °C": {"r²SCAN": -107.7, "r²SCAN+rVV10": -112.0, "PBEsol": -117.2, "RPBE": -102.5}, "400 °C": {"r²SCAN": -60.6, "r²SCAN+rVV10": -63.0, "PBEsol": -65.9, "RPBE": -57.7}, "800 °C": {"r²SCAN": -38.8, "r²SCAN+rVV10": -40.3, "PBEsol": -42.1, "RPBE": -37.0}}, "log₁₀ of the solubility in this form, with vacancies in equilibrium": {"under Br₂": {"100 °C": {"r²SCAN": -69.2, "r²SCAN+rVV10": -67.1, "PBEsol": -61.3, "RPBE": -68.1}, "400 °C": {"r²SCAN": -39.8, "r²SCAN+rVV10": -38.6, "PBEsol": -35.5, "RPBE": -39.2}, "800 °C": {"r²SCAN": -26.1, "r²SCAN+rVV10": -25.4, "PBEsol": -23.4, "RPBE": -25.8}}, "under HBr and H₂": {"100 °C": {"r²SCAN": -76.9, "r²SCAN+rVV10": -74.6, "PBEsol": -68.9, "RPBE": -75.0}, "400 °C": {"r²SCAN": -44.3, "r²SCAN+rVV10": -43.0, "PBEsol": -39.8, "RPBE": -43.2}, "800 °C": {"r²SCAN": -29.1, "r²SCAN+rVV10": -28.3, "PBEsol": -26.3, "RPBE": -28.4}}}, "in r²SCAN": {"form": "The guest is on a site of Ir, 0.29 Å from its centre.", "guest's nearest atoms' distances, Å": {"Ir": [2.51, 2.65, 2.65, 2.65, 2.65, 2.79, 2.79, 2.92, 2.92, 2.92, 2.92, 3.04]}, "guest's Bader charge, e": 0.02, "guest's Bader volume, Å³": 14.1, "quanta of the guest's vibrations, meV": [7, 9, 16], "relaxation volume, Å³": 5.6, "strain energy of the fixed cell, eV": 0.02, "atoms around the guest (x y z from it, Å)": "Ir -1.78 -1.78 0.00; Ir 0.22 -1.76 -1.97; Ir -1.76 0.22 -1.97; Ir 0.22 -1.76 1.97; Ir -1.76 0.22 1.97; Ir -1.75 2.17 0.00; Ir 2.17 -1.75 0.00; Ir 0.22 2.16 -1.95; Ir 2.16 0.22 -1.95; Ir 0.22 2.16 1.95; Ir 2.16 0.22 1.95; Ir 2.15 2.15 0.00"}}}, "notes_on_the_results": {"doubts": ["The fixed cell holds 0.65 eV of strain with the lowest interstitial, and in a larger one its energy would probably be lower by half of that or more."]}, "run_times": ["a perfect crystal, relaxed in r²SCAN in VASP, 3 runs (1 atoms): 59 to 123 s each on 32 vCPUs (AMD EPYC, Intel Xeon).", "a perfect crystal, relaxed in PBEsol in VASP, 2 runs (1 atoms): 42 to 45 s each on 32 vCPUs (AMD EPYC).", "a perfect crystal, relaxed in RPBE in VASP, 2 runs (1 atoms): 52 to 57 s each on 32 vCPUs (AMD EPYC).", "a perfect crystal, relaxed in r²SCAN+rVV10 in VASP, 2 runs (1 atoms): 91 to 92 s each on 32 vCPUs (AMD EPYC).", "a reference gas, relaxed in r²SCAN in VASP, with its vibrations, 3 runs (2 atoms): 171 to 225 s each on 16 vCPUs (AMD EPYC).", "a reference gas, relaxed in PBEsol in VASP, with its vibrations, 3 runs (2 atoms): 78 to 195 s each on 16 vCPUs (AMD EPYC).", "a reference gas, relaxed in RPBE in VASP, with its vibrations, 3 runs (2 atoms): 80 to 177 s each on 16 vCPUs (AMD EPYC).", "a reference gas, relaxed in r²SCAN+rVV10 in VASP, with its vibrations, 3 runs (2 atoms): 389 to 766 s each on 16 vCPUs (AMD EPYC).", "single points in r²SCAN and r²SCAN+rVV10 in VASP, with Bader charges by critic2, and r²SCAN's levels on the fine mesh, 5 runs (107 to 109 atoms): 2,092 to 5,321 s each on 32 vCPUs (AMD EPYC, Intel Xeon).", "a PBEsol single point in VASP, on the coarse mesh, 5 runs (107 to 109 atoms): 657 to 909 s each on 16 vCPUs (AMD EPYC, Intel Xeon).", "a RPBE single point in VASP, on the coarse mesh, 5 runs (107 to 109 atoms): 481 to 1,210 s each on 16 vCPUs (AMD EPYC, Intel Xeon).", "a search for forms and paths with the learned potential PET-OMat-S 1.0, which only proposes structures (109 atoms): 466 s on 8 vCPUs (AMD EPYC).", "a search for forms and paths with the learned potential PET-MAD-S 1.6, which only proposes structures (109 atoms): 865 s on 8 vCPUs (AMD EPYC).", "the choice of the next runs, with any further paths from the learned potential PET-OMat-S 1.0, 3 runs: 3 s each on 4 vCPUs (AMD EPYC, Intel Xeon).", "a r²SCAN single point in VASP, to screen a proposed structure, 4 runs (109 atoms): 614 to 852 s each on 16 vCPUs (AMD EPYC, Intel Xeon).", "a r²SCAN relaxation in VASP, with the guest's force constants, 2 runs (108 to 109 atoms): 3,445 to 4,179 s each on 32 vCPUs (AMD EPYC).", "a r²SCAN search for a saddle in VASP, with the guest's force constants and a descent to its ends (109 atoms): 7,030 s on 32 vCPUs (Intel Xeon).", "PBEsol single points in VASP, with and without spin, 3 runs (108 to 109 atoms): 2,586 to 3,157 s each on 16 vCPUs (AMD EPYC, Intel Xeon).", "a search for single sites' forms with the learned potential PET-MAD-S 1.6, which only proposes structures (107 atoms): 290 s on 4 vCPUs (AMD EPYC).", "a search for single sites' forms with the learned potential PET-OMat-S 1.0, which only proposes structures (107 atoms): 127 s on 4 vCPUs (AMD EPYC).", "a r²SCAN relaxation in VASP (107 atoms): 1,349 s on 32 vCPUs (AMD EPYC).", "a search for the guest's forms at a vacancy with the learned potential PET-OMat-S 1.0, which only proposes structures (108 atoms): 108 s on 8 vCPUs (AMD EPYC).", "a search for the guest's forms at a vacancy with the learned potential PET-MAD-S 1.6, which only proposes structures (108 atoms): 267 s on 8 vCPUs (AMD EPYC)."]}